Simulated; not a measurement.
{"property": "local vibrational modes of a defect", "host": "zinc-blende GaAs", "formula": "GaAs", "defect": "Mg on a site of Ga paired with Si on a site of Ga", "symbol": "Mg_Ga–Si_Ga", "charge": "0", "space_group_of_the_host": "F-43m", "series": ["Local modes of Si on a site of Ga paired with another defect, in zinc-blende GaAs", "Local modes of Mg_Ga–Si_Ga in zinc-blende GaAs, by charge", "Local modes of Mg_Ga–Si_Ga(0) across hosts"], "method": "Every value is calculated by DFT, and not measured, in the plane-wave PAW program VASP 6.6.1, and is in the meta-GGA r²SCAN unless it's under another method's name. The cell has 64 sites, on the lattice of r²SCAN in our DFT code, with a shifted 2×2×2 k-mesh, a cutoff of 500 eV and the PAW files As_GW, Ga_d_GW, Mg and Si. Each run began with a rough one in PBEsol. The form and spin that it starts from were the lowest at this charge in HSE06, in a search of many sites, shapes and spins in our DFT code, on an earlier build, in which this charge is stable for some Fermi levels. That leaves out states whose carrier spreads into the host's bands. Such a search misses a lower form in about 4% of cases. r²SCAN relaxed that start, and moved each light atom (Si#1 and Mg#2) by ±0.02 Å along three axes. The other force constants began as the perfect supercell's in r²SCAN, with guessed springs for new bonds. Those that a local mode needs were then calculated, by further moves along it, until at least 95% of it lay along calculated moves. That analysis is by our own code. To compare methods, r²SCAN, the screened hybrid HSE06 and the GGAs PBEsol and RPBE were each set to relax the defect in a cell of 64 sites with one k-point, and to move it there along the highest of those modes, up to three (only the highest of a degenerate set), allowing for a small change in their shape. All keep that one lattice. Each method's own would change its values. There is no dispersion term, spin–orbit coupling, temperature or zero-point expansion of the lattice.", "lab_check": "For modes of heavier atoms, r²SCAN passed a check against 45 measured lines in semiconductors, with none in an oxide. It found no mode for one. Its harmonic values of the rest were 2.0% off on average and 9% at worst, and its changes between defects in one host were 8% off, with the right sign in 269 of the 270 that were over 3%. HSE06 was about 2% off, and PBEsol and RPBE 3 to 4% too low. Over both H and heavier atoms, 45 isotope shifts were 4.6% off. Most of the measured lines were read in abstracts, reviews and tables, and no mode in a gap of the host's bands was among them.", "known_error": "No larger cell was tried in this host. In silicon, a cell of this size with this k-mesh mostly gave wavenumbers up to 3% lower than one of 216 sites, and another structure for H beside Pt or Ag. Harder PAW files at 950 eV changed 115 defects' modes by 0.5% on average and 7% at most. Moving every atom changed three defects' by at most 0.2%. A mode near a band's edge can count as local in one cell and not in another, and one can be missed if it's weakly localised, above all in a gap, or if it lies mostly on a displaced neighbour. Under 1,000 cm⁻¹ HSE06's values, which come from its forces, are now and then rough. ", "definitions": "A local mode here lies outside the perfect crystal's phonon bands (over 1% above their top, or in a gap and 2.5% clear of them), and has at least 30% of its kinetic energy on the light atoms and their neighbours. The defect's other atoms may have modes of their own, which are given apart, and only where they were calculated and lie over 2% above the bands. The point group is that of the atoms within about 3 Å of the defect, to 0.05 Å. Modes that it makes degenerate are given as one, at their mean, since the cell's shape and its k-points can split them, and can lower the point group too. Wavenumbers are harmonic unless they're called anharmonic, and are for each element's commonest isotope. Whether a mode shows in infrared absorption or Raman scattering isn't calculated. A light atom's force constants and own wavenumbers are with every other atom held, along its three principal axes, and aren't lines of a spectrum. Its quartiles are those of the wavenumbers among which its kinetic energy along that axis is shared once all atoms move. Inside the host's bands these are rough, since they rest mostly on the perfect crystal's force constants, and are no sharp lines. A small v is a vacancy.", "structure_in_r²SCAN": {"shape": "One Si lies on a 4-fold site of Ga, with 4 As at 2.35 to 2.41 Å. One Mg lies on a 4-fold site of Ga, with 4 As at 2.52 to 2.56 Å. Those two atoms are 4.03 Å apart.", "point_group": "Cs", "atoms_Å": {"Si#1": "0.000 0.000 0.000", "Mg#2": "2.852 -2.852 0.036", "As#3": "1.346 -1.345 -1.387", "As#4": "-1.388 1.386 -1.357", "As#5": "1.400 1.362 1.406", "As#6": "-1.363 -1.400 1.406", "As#7": "1.397 -4.322 1.479", "As#8": "4.322 -1.397 1.479", "As#9": "4.309 -4.310 -1.438"}, "largest_force_left_eV/Å": 0.008}, "electrons_in_r²SCAN": {"net_spin_μB": 0, "least_gap_within_one_spin_at_the_k_point_eV": 1.6, "energies_of_other_net_spins_above_it_unrelaxed_with_64_sites_and_one_k_point_eV": {"2 μB": 1.55}}, "top_of_the_host's_phonon_bands_in_r²SCAN": "285 cm⁻¹, from the force constants of a perfect cell of 216 sites. Those lack the long-range field of the longest longitudinal optical waves, which may lie higher, or in a gap. Without that field a gap among the optical bands can also close, and a mode in it then isn't listed.", "local_modes": [{"r²SCAN_wavenumber_cm⁻¹": 390, "degeneracy": 1, "lies": "37% above the host's phonon bands", "shares_of_its_kinetic_energy": {"Si#1": 0.82, "As#3": 0.11, "As#4": 0.04}, "moves_for_a_longest_of_1": {"Si#1": "-0.67 0.67 0.31", "As#3": "0.13 -0.13 -0.12", "As#4": "0.09 -0.09 0.05", "As#5": "0.02 -0.05 -0.03", "As#6": "0.05 -0.02 -0.03"}, "changes_of_bonds_with_those_moves": {"Si#1–As#3": 1.18, "Si#1–As#4": -0.73, "Si#1–As#5": -0.21, "Si#1–As#6": -0.21}, "direction_of_Si#1's_move": "17° from a ⟨111⟩ direction", "isotopes_in_r²SCAN": [{"change": "³⁰Si in place of ²⁸Si at Si#1", "wavenumber_cm⁻¹": 379, "shift_cm⁻¹": -10.8}], "by_method_with_64_sites_and_one_k_point_cm⁻¹": {"r²SCAN": 389, "HSE06": 401, "PBEsol": 386, "RPBE": 393}, "methods'_range_as_%_of_their_mean": 4.0}, {"r²SCAN_wavenumber_cm⁻¹": 374, "degeneracy": 1, "lies": "31% above the host's phonon bands", "shares_of_its_kinetic_energy": {"Si#1": 0.81, "As#4": 0.08, "As#5": 0.04, "As#6": 0.03}, "moves_for_a_longest_of_1": {"Si#1": "0.23 -0.21 0.95", "Mg#2": "0.01 0.00 0.12", "As#3": "0.02 -0.02 -0.08", "As#4": "-0.10 0.10 -0.13", "As#5": "-0.07 -0.04 -0.10", "As#6": "0.04 0.06 -0.10"}, "changes_of_bonds_with_those_moves": {"Si#1–As#3": 0.38, "Si#1–As#4": 0.99, "Si#1–As#5": -0.69, "Si#1–As#6": -0.67}, "direction_of_Si#1's_move": "18° from a ⟨100⟩ direction", "isotopes_in_r²SCAN": [{"change": "³⁰Si in place of ²⁸Si at Si#1", "wavenumber_cm⁻¹": 364, "shift_cm⁻¹": -10.1}], "by_method_with_64_sites_and_one_k_point_cm⁻¹": {"r²SCAN": 372, "HSE06": 385, "PBEsol": 371, "RPBE": 382}, "methods'_range_as_%_of_their_mean": 3.6}, {"r²SCAN_wavenumber_cm⁻¹": 365, "degeneracy": 1, "lies": "28% above the host's phonon bands", "shares_of_its_kinetic_energy": {"Si#1": 0.81, "As#6": 0.07, "As#5": 0.07}, "moves_for_a_longest_of_1": {"Si#1": "0.71 0.71 -0.01", "As#3": "-0.05 -0.05 0.00", "As#4": "-0.04 -0.04 0.00", "As#5": "-0.12 -0.12 -0.08", "As#6": "-0.12 -0.12 0.08"}, "changes_of_bonds_with_those_moves": {"Si#1–As#5": -0.99, "Si#1–As#6": 1.0}, "direction_of_Si#1's_move": "1° from a ⟨110⟩ direction", "isotopes_in_r²SCAN": [{"change": "³⁰Si in place of ²⁸Si at Si#1", "wavenumber_cm⁻¹": 355, "shift_cm⁻¹": -10.0}], "by_method_with_64_sites_and_one_k_point_cm⁻¹": {"r²SCAN": 371, "HSE06": 379, "PBEsol": 367, "RPBE": 375}, "methods'_range_as_%_of_their_mean": 3.3}, {"r²SCAN_wavenumber_cm⁻¹": 339, "degeneracy": 1, "lies": "19% above the host's phonon bands", "shares_of_its_kinetic_energy": {"Mg#2": 0.76, "As#7": 0.12, "As#8": 0.11}, "moves_for_a_longest_of_1": {"Mg#2": "0.71 0.70 0.00", "As#7": "-0.13 -0.13 0.13", "As#8": "-0.13 -0.13 -0.13"}, "changes_of_bonds_with_those_moves": {"Mg#2–As#8": -1.04, "Mg#2–As#7": 1.04}, "direction_of_Mg#2's_move": "0° from a ⟨110⟩ direction", "isotopes_in_r²SCAN": [{"change": "²⁶Mg in place of ²⁴Mg at Mg#2", "wavenumber_cm⁻¹": 329, "shift_cm⁻¹": -9.9}]}, {"r²SCAN_wavenumber_cm⁻¹": 333, "degeneracy": 1, "lies": "17% above the host's phonon bands", "motion": "It mainly stretches As#9–Mg#2.", "shares_of_its_kinetic_energy": {"Mg#2": 0.74, "As#9": 0.15, "As#8": 0.04, "As#7": 0.04}, "moves_for_a_longest_of_1": {"Si#1": "-0.02 0.02 -0.08", "Mg#2": "-0.39 0.41 0.83", "As#7": "0.08 0.07 -0.08", "As#8": "-0.07 -0.08 -0.08", "As#9": "0.14 -0.14 -0.15"}, "changes_of_bonds_with_those_moves": {"Mg#2–As#8": -0.61, "Mg#2–As#7": -0.59, "Mg#2–As#9": 1.19}, "direction_of_Mg#2's_move": "20° from a ⟨111⟩ direction", "isotopes_in_r²SCAN": [{"change": "²⁶Mg in place of ²⁴Mg at Mg#2", "wavenumber_cm⁻¹": 324, "shift_cm⁻¹": -9.6}]}, {"r²SCAN_wavenumber_cm⁻¹": 321, "degeneracy": 1, "lies": "13% above the host's phonon bands", "motion": "It mainly stretches As#3–Mg#2.", "shares_of_its_kinetic_energy": {"Mg#2": 0.73, "As#3": 0.16, "As#9": 0.02, "As#7": 0.02, "As#8": 0.02}, "moves_for_a_longest_of_1": {"Si#1": "-0.03 0.03 -0.05", "Mg#2": "0.59 -0.59 0.56", "As#3": "-0.16 0.16 -0.14", "As#4": "0.04 -0.04 -0.01", "As#7": "0.05 0.06 -0.06", "As#8": "-0.06 -0.05 -0.06", "As#9": "-0.06 0.06 0.06"}, "changes_of_bonds_with_those_moves": {"Si#1–As#3": -0.1, "Si#1–As#4": -0.1, "Mg#2–As#8": -0.42, "Mg#2–As#7": -0.42, "Mg#2–As#9": -0.46, "Mg#2–As#3": 1.27}, "direction_of_Mg#2's_move": "2° from a ⟨111⟩ direction", "isotopes_in_r²SCAN": [{"change": "²⁶Mg in place of ²⁴Mg at Mg#2", "wavenumber_cm⁻¹": 312, "shift_cm⁻¹": -9.1}]}], "light_atoms_in_r²SCAN": [{"atom": "Si#1", "neighbours_Å": {"As#3": 2.355, "As#4": 2.385, "As#5": 2.406, "As#6": 2.407}, "principal_axes": [{"axis": "-0.66 0.66 0.36", "force_constant_eV/Å²": 13.1, "own_wavenumber_cm⁻¹": 357, "quartiles_cm⁻¹": [390, 390, 390]}, {"axis": "0.26 -0.25 0.93", "force_constant_eV/Å²": 12.1, "own_wavenumber_cm⁻¹": 343, "quartiles_cm⁻¹": [370, 370, 370]}, {"axis": "0.70 0.71 -0.01", "force_constant_eV/Å²": 11.6, "own_wavenumber_cm⁻¹": 335, "quartiles_cm⁻¹": [370, 370, 370]}]}, {"atom": "Mg#2", "neighbours_Å": {"As#8": 2.522, "As#7": 2.522, "As#9": 2.533, "As#3": 2.562}, "principal_axes": [{"axis": "0.71 0.71 0.01", "force_constant_eV/Å²": 8.08, "own_wavenumber_cm⁻¹": 303, "quartiles_cm⁻¹": [340, 340, 340]}, {"axis": "-0.41 0.40 0.82", "force_constant_eV/Å²": 7.82, "own_wavenumber_cm⁻¹": 298, "quartiles_cm⁻¹": [330, 330, 330]}, {"axis": "-0.58 0.58 -0.57", "force_constant_eV/Å²": 7.18, "own_wavenumber_cm⁻¹": 285, "quartiles_cm⁻¹": [260, 320, 320]}]}], "bonds_by_method_with_64_sites_and_one_k_point_Å": {"mean from Si#1 to As#3, As#4, As#5 and As#6": {"r²SCAN": 2.388, "HSE06": 2.383, "PBEsol": 2.394, "RPBE": 2.385}, "mean from Mg#2 to As#8, As#7, As#9 and As#3": {"r²SCAN": 2.536, "HSE06": 2.535, "PBEsol": 2.538, "RPBE": 2.521}}, "host_crystal": {"primitive_cell_Å": ["2.8340 -2.8341 0.0000", "-2.8340 0.0000 -2.8340", "2.8340 2.8341 0.0000"], "supercell_matrices": {"64 sites": [[2, 4, 2], [2, 0, 2], [2, 0, -2]]}}, "run_times": ["r²SCAN relaxation, force constants and local modes, in VASP, in the small cell, on a 2×2×2 k-mesh (64 atoms): 3,531 s on 32 vCPUs (AMD EPYC).", "r²SCAN relaxation and displacements, in VASP, in the small cell (64 atoms): 1,169 s on 16 vCPUs (Intel Xeon).", "HSE06 relaxation and displacements, in VASP, in the small cell (64 atoms): 1,821 s on 32 vCPUs (AMD EPYC).", "PBEsol relaxation and displacements, in VASP, in the small cell (64 atoms): 387 s on 16 vCPUs (Intel Xeon).", "RPBE relaxation and displacements, in VASP, in the small cell (64 atoms): 559 s on 16 vCPUs (AMD EPYC).", "r²SCAN single point at another spin, in VASP, in the small cell (64 atoms): 170 s on 32 vCPUs (AMD EPYC)."]}